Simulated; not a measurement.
{"series": "Al clusters on Mo(110), with half a layer of O in threefold hollows (2×1)", "what_changes": "the number of atoms", "about": "These values are gathered from the members' own records, and the series may have further members that aren't given here. A pair of members is compared in the methods that have both. The methods disagree on it if two put it in opposite orders, each by more than any stated margin, and it's otherwise too close to tell if one is within that margin. Signs are counted likewise. A percentage is null where the mean size is within the margin. Agreement between methods doesn't show that they're right.", "quantities": [{"quantity": "energy per atom over the bulk metal, in eV", "methods_and_checks": ["Slab DFT in our DFT code, on the lowest flat and heaped clusters that a search with learned potentials and DFT found. Each semilocal method relaxed those, and any hybrid's or VASP's values are single points. A positive binding is a gain. One that breaks or much stretches a bond of the slab counts as reacted, and is used only where no other was found, or where most clusters react. A cluster is heaped if an atom sits on top of others, or stands over 1.2 Å above one and clearly further from the slab, so an upright one counts. Any other is called flat, and can be tilted, puckered or even three-dimensional. Either may be a saddle. This method missed our own marks against measurements. In r²SCAN+rVV10, dimers' binding on metals had a median error of 47% (0.09 eV; always guessing the measured median gives 34%), too strong in 6 of 14, with the right sign in 10 of 11 changes over 0.1 eV. Lone atoms' binding, nearly all on metals, had a median error of 26% (0.53 eV; always guessing the measured median gives 15%), too strong in 21 of 26, with the right sign in 48 of 62 changes over 0.1 eV. Whether the flat cluster of six is the lower gave the observed wetting in 50 of 59 pairs, and wrongly said 'wets' in 9 and 'does not wet' in 0, while guessing that metals alone are wetted gets 50. No nitride, silica or passivated face was among these. The search can miss a form's lowest cluster, and the slab, its mesh or a sheet's cell can be too small. A search of twice the effort from another seed, on 25 random pairs whose surface mostly stays intact, ended over 0.1 eV lower for 8 of 129 structures and as much higher for 1 (by at most 1.2 eV, or 11% of that one's binding against free atoms). It found 6 forms that the first hadn't, and missed 3. With a denser mesh (and a metal one layer thicker) or a wider sheet, the binding per atom of 12 clusters of four against free atoms moved by at most 0.09 eV (2%). Heaped less flat moved by at most 0.11 eV (10% of its mean size), but for one case whose new search missed the lowest heap, by 2.0 eV."], "members": [{"member": "2 atoms", "note": "The surface reacts, and a lower structure may well have been missed.", "r²SCAN+rVV10": -0.24, "RPBE": -0.18, "PBEsol": -0.16}, {"member": "3 atoms", "note": "The surface reacts, and a lower structure may well have been missed.", "r²SCAN+rVV10": -0.4, "RPBE": -0.29, "PBEsol": -0.27}], "agreement": {"margin": 0.04, "all methods": {"on_each_member's_sign": {"agree": 2, "disagree": 0}, "on_each_pair's_order": {"agree": 1, "disagree": 0}}, "RPBE against r²SCAN+rVV10": {"on_each_member's_sign": {"agree": 2, "disagree": 0}, "on_each_pair's_order": {"agree": 1, "disagree": 0}, "mean_difference": 0.085, "mean_absolute_difference_as_percent_of_the_mean_size": 26.6, "mean_absolute_difference_in_changes_between_members_as_percent_of_their_mean_size": 31.3}, "PBEsol against r²SCAN+rVV10": {"on_each_member's_sign": {"agree": 2, "disagree": 0}, "on_each_pair's_order": {"agree": 1, "disagree": 0}, "mean_difference": 0.105, "mean_absolute_difference_as_percent_of_the_mean_size": 32.8, "mean_absolute_difference_in_changes_between_members_as_percent_of_their_mean_size": 31.3}}}]}